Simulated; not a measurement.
{"formula": "Nb10Sn7", "space_group": "P-31m", "property": "orbital make-up of the electronic states", "method": {"name": "r²SCAN, with Löwdin's projections of the states", "program": "our DFT code", "known_error": "In our tests on 61 crystals, our DFT code and VASP agreed within 0.05 eV on a centre and 1 point on a share nine times in ten, but another choice of orbitals often changes a share by 10 to 60% of itself, and typically moves a centre by 0.1 eV, or by 0.3 for an early metal's d and 0.7 for a metal's p."}, "notes": ["Our DFT code projects the states on free atoms' orbitals, made orthogonal by Löwdin's method, and our own script averages over energy, so counts and shares are approximate.", "A shell's centre is the mean energy of the middle 80% of its filled states, over all its element's atoms, and its marks are the means around their 10% and 90% points. Its count includes its share of the bonds, so a formally empty shell has one too.", "Energies are from the Fermi level, and states are counted down to −17 eV. A shell may have gaps between its marks, so its centre is a mean and needn't be a level. Weight in a distant band can pull a mark far out, and the centre too.", "Densities of states are of both spins, and are converged to about 5%, except beside narrow peaks and in dips. Those at the Fermi level are averaged over about 0.1 eV, so beside a steep edge they take in its tail.", "The rest of the states lies in shells that aren't named, such as most elements' outer s, or in no orbital, as between the atoms. Most metals' empty p shells aren't projected on, so their neighbours' counts and shares take in part of that weight.", "These states are calculated without spin–orbit coupling, which would split Sn 5p."], "structure": {"cell": {"a": 8.264, "c": 5.643}, "sites": [["Nb", "2c", "1/3", "2/3", 0], ["Nb", "2d", "1/3", "2/3", 0.5], ["Nb", "6k", 0.2631, 0, 0.29], ["Sn", "1a", 0, 0, 0], ["Sn", "6k", 0.3901, 0, 0.7641]], "relaxed_in": "r²SCAN", "starting_structure": "a guess, made by putting other elements into another crystal's structure, and relaxing or resizing it with learned potentials"}, "values": {"filled_shells": {"Nb 4d": {"electrons_per_atom": 4.4, "centre_eV": -2.3, "lower_mark_eV": -5.4, "upper_mark_eV": -0.6}, "Sn 5s": {"electrons_per_atom": 1.2, "centre_eV": -8.53, "lower_mark_eV": -9.9, "upper_mark_eV": -5.4}, "Sn 5p": {"electrons_per_atom": 2.7, "centre_eV": -3.52, "lower_mark_eV": -6.0, "upper_mark_eV": -1.7}}, "states_at_the_fermi_level_per_eV_per_atom": 0.67, "mean_states_per_eV_per_atom_in_ranges_from_the_fermi_level": {"−1.5 to 0 eV": 0.57, "−0.3 to 0 eV": 0.63, "0 to 0.3 eV": 0.6, "0 to 1.5 eV": 0.95}, "shares_at_the_fermi_level_percent": {"Nb 4d": 88, "Sn 5p": 7, "Sn 5s": 1, "the rest": 4}, "states_at_the_fermi_level_per_eV_per_atom_of_its_element": {"Nb 4d": 1.01, "Sn 5s": 0.013, "Sn 5p": 0.11}}, "ground_state": {"method": "r²SCAN", "program": "our DFT code", "energy_above_hull_meV_per_atom": 70, "magnetic_order": "none"}, "notes_on_the_results": {"notes": ["Within 1.5 eV of the Fermi level the density of states, per eV and atom and averaged over about 0.1 eV, is highest (1.43) at +1.00 eV. Within 1.5 eV of the Fermi level it is lowest (0.33) at −0.80 eV."]}, "run_times": {"this_property": ["Our DFT code, r²SCAN single point with density of states (17 atoms, 175 k-points, 972-point k-mesh for the density of states): 23 s on 16 vCPUs (AMD EPYC)."]}}